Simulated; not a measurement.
{"formula": "Y6PoO12", "space_group": "R-3", "property": "band gap", "method": {"name": "HSE06, without phonons or spin–orbit coupling, but for the values that name the coupling", "program": "dft", "known_error": "In our tests on 150 semiconductors to which it gave 1 to 4 eV, HSE06 missed the measured gap by 0.3 eV on average, and was up to about 1 eV too narrow in ionic ones."}, "notes": ["HSE06's band edges were sought on its k-mesh, at points where the ground state's bands lie at or near their edges, and where its own levels pointed to a narrower gap. So a place that symmetry doesn't fix is usually taken from those bands, and is only rough.", "The change that spin–orbit coupling makes to the gap is from HSE06 made self-consistent with it.", "Coordinates of k are in the reciprocal axes of the conventional cell.", "The remaining notes are on the crystal's structure and ground state.", "Nearly all the compounds of Po from which the hull is built are copies of like elements' compounds, so a missing competing phase is likelier than usual."], "structure": {"cell": {"a": 9.882, "c": 9.393}, "sites": [["Y", "18f", 0.0392, 0.2517, 0.6425], ["Po", "3a", 0, 0, 0], ["O", "18f", 0.0307, 0.2223, 0.3996], ["O", "18f", 0.0409, 0.1944, 0.8866]], "relaxed_in": "r²SCAN", "starting_structure": "a guess, made by putting other elements into another crystal's structure, with its cell estimated from like compounds, by learned potentials and a fit to DFT's volumes"}, "values": {"band_gap_eV": 2.83, "gap_type": "indirect", "valence_top_at": "near k = (0.56, −0.41, 0.16)", "conduction_bottom_at": "Γ", "least_direct_gap_eV": 2.96, "least_direct_gap_at": "Γ", "band_gap_with_spin_orbit_eV": 2.88, "least_direct_gap_with_spin_orbit_eV": 3.0}, "ground_state": {"method": "r²SCAN", "program": "dft", "energy_above_hull_meV_per_atom": 0, "band_gap_eV": 1.84, "band_gap_with_spin_orbit_eV": 1.88, "magnetic_order": "none"}, "run_times": {"this_property": ["HSE06 single point with band energies, 2 runs (19 atoms): 12 s (3×3×3 k-mesh, bands at 1 k-point) and 29 s (54 k-points, bands at 3 k-points) on 16 vCPUs (AMD EPYC).", "HSE06+SOC single point with band energies (19 atoms, 3×3×3 k-mesh, bands at 1 k-point): 1.8 min on 32 vCPUs (Intel Xeon).", "Together these used 69 vCPU-minutes."]}}